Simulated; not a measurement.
{"film": "amorphous In–Si oxide (In:Si = 14:1)", "defect": "an oxygen vacancy", "series": "Oxygen vacancies in amorphous In–Si oxide (In:Si = 14:1), from site to site", "method": "Plane-wave PAW DFT in our DFT code, at the one k-point (¼, ¼, ¼) and at the film's own fixed lattice. r²SCAN found the structures, with the middle of a smooth cutoff at 330 eV in the searches and then at 540 eV. HSE06, DD-PBE0 and HISS are single points at those structures, at 510 eV. DD-PBE0 has 1/ε∞ = 0.252 of exact exchange, by the film's calculated ε∞, and HISS is a double range-separated hybrid. An even number of electrons was relaxed without spin, and then tested for a lower magnetic state in r²SCAN, but in the hybrids only at saddles with a narrow gap. \"HSE06, relaxed\" is no single point, but has each structure converged again in HSE06. At each charge DFT relaxed starting structures about the site, and for a full shell that stayed there a learned potential proposed more. The lowest form at the site was taken, which needn't be the lowest in the cell. Where hops were searched, it then settled, step by step, into any lower minimum that it reaches with its electrons kept, either over less than 0.2 eV or, if that minimum is no hop away, by a way no higher than its lowest hop. Values are for the settled form unless they say otherwise. A vacancy lies at that O site of the perfect film which is left over when all O are matched to those by the least movement, so it can move while trapped electrons stay on some of the same metals. An ionised one often settles at another site, and its main level then includes that move. Annealing, which wasn't done, would let an ionised one find lower sites and the glass close up further about it, and so raise its levels. Where no other start held two electrons, some moved metals or an O by 1 to 3 Å to make room for them, and how fast such a form arises is unknown. A hop moves an O or H by over 1.5 Å to another site, or changes what an H is bonded to. It keeps any trapped electrons at every minimum and saddle on its way, and in r²SCAN has a barrier back of at least 0.15 eV. Its barrier is r²SCAN's highest saddle over the start, with no zero-point energy or correction for images. Where it has several, those within 0.1 eV of that one were tested too, and some lower ones, as where its prefactor is large. Its rate adds the waiting time over any of them that lengthens the wait by a quarter or more in some method. An untested one may still be the slowest. A rate is along that one way, and counts no time in any minimum but the start. A hop's end may fall further. A single hop may be undone, so these aren't the activation energies of diffusion. Climbing-image nudged elastic bands (NEBs) ran towards the likeliest neighbouring minima. A saddle was sought at each hump, and any that converged was relaxed down both sides, until saddles, or NEBs with no hump, joined the two ends, or a few rounds had run. The lowest hops found are given, with each sort of end in turn. Rates are from harmonic transition-state theory with quantum modes and no thermal expansion, times Skodje and Truhlar's tunnelling factor for a parabolic barrier. A prefactor is one saddle's rate divided by exp(−barrier/kT), so it includes the zero-point energy, which the barrier leaves out. Every method's rate has r²SCAN's prefactor, in which any other mode within 15 cm⁻¹ of zero counts as 15. The modes are the whole cell's, at the lower cutoff. Structures and charges are r²SCAN's. A metal counts as bonded to O and to H within 2.65 and 2.45 Å for In and 2.15 and 1.95 Å for Si. A bond to O is broken or made if it passes that by 0.15 Å on both sides. Coordinates are in Å from the O, the vacant site, the H or the middle of two H.", "film's_making": "The film is modelled by 6 cubic and periodic cells of 152 atoms, with no surface and no hydrogen of their own. They're fully oxidised (In at +3, Si at +4), so no cation dopes them, and they have no carriers. A learned potential cooled each from a melt, at 30 K/ps from 1,900 to 700 K, at no pressure. Its cations began mixed at random, and cells so small can't show whether they would separate. 1 more of this film's cells was dropped for beginning to crystallise. r²SCAN relaxed the cells to zero pressure, though a cube keeps a shear stress, mostly of 1 to 2 GPa, and aged them: it put a vacancy (neutral, and +2) or a proton at each O, or a hydride beside each metal atom, relaxed, undid that and relaxed again, and kept forms that were over 0.04 eV lower with no O–O or metal–metal bond. A wider search can still find lower ones. A sputtered or ALD film isn't made so, and its structure may differ.", "known_errors": "A random sample of defects was repeated, across some tens of amorphous oxides of In or Sn with various other cations. At the same structures, 55 r²SCAN barriers differed in VASP by 0.04 eV (root mean square; 5% of their mean). Against the RPA at the same structures, 227 barriers differed by 14% of their mean in r²SCAN, 8% in HSE06, 7% in DD-PBE0 and 18% in HISS (root mean squares). On average r²SCAN's were 7% lower, and HISS's 7% higher. The following tests are of the same methods in amorphous In–Ga–Zn oxides, and not in this film. At 34 sites r²SCAN's search was repeated with twice the effort and another seed. Of their 50 lowest barriers, 37 stayed within 0.05 eV. The rest moved by a median of 24%, and three several-fold, mostly as the defect began in another form. At the full cutoff and with opposite finite differences, 12 hops' r²SCAN prefactors moved by 0.08 of a decade (root mean square; 20%), but the harmonic approximation itself wasn't tested. Converged again in cells eight times as large, in r²SCAN at the lower cutoff, 61 barriers moved by 0.10 eV (root mean square; 12% of their mean), and most where the defect rearranges the film widely. Nine more had saddles whose filled level lay over r²SCAN's conduction edge or within 0.3 eV of it, and at least four of those ionised. Even with their electrons kept at the defect, the nine fell by 25% on average (17% in HSE06 at those structures), and two by over 75%. ", "lab_check": "Nothing that this method gives for defects in this film has been checked against measurements. Against six measured amorphous oxides with Sn or Mg, HSE06's gaps were on average 31% too narrow, and HISS's and DD-PBE0's 12 and 15% off (root mean squares). What follows is of the same method in oxides of In, Ga and Zn alone. We found no measured barrier or rate that is known to be this defect's, so these values are unchecked. Models of films' anneals and transistors' drift that were built on like calculations have missed their tests against measurements.", "cell": {"atoms": "In56 Si4 O92", "side_Å": 12.67, "film's_density_g/cm³": 6.66}, "site": "cell 5, site 131 (In4), an O that was chosen at random, apart from its cell's others", "charges": [{"charge": "+2", "start": {"vacant_O_site_in_the_perfect_film": {"its_metals_(and_how_many_O_each_has)": "In at 2.11 Å (6 O), In at 2.17 Å (5 O), In at 2.33 Å (5 O), In at 2.41 Å (6 O)", "Bader_charge_e": -1.29, "electron's_potential_energy_over_the_mean_at_O_eV": 0.17}}, "search": "12 relaxations at neighbouring places, 21 NEBs and 23 saddles", "hops": [{"hop": "the vacancy moves", "saddles_on_the_way": 3, "at_the_highest": "a rearrangement on the way", "film's_change": {"furthest_move": "O by 2.45 Å", "move_over_0.5_Å": "6 O", "bonds_broken": "6 In–O", "bonds_made": "7 In–O"}, "saddle": {"its_unstable_mode_moves_most": "O", "moving_O's_metals": "In at 2.03 Å (4 O), In at 2.06 Å (5 O), In at 2.12 Å (6 O)", "atoms_within_3.5_Å_of_the_moving_O_xyz": "O 0.00 0.00 0.00; In 0.64 -1.52 1.19; In 0.77 0.52 -1.83; In -1.31 1.55 0.61; O -0.87 2.15 -1.40; O 1.70 -1.45 -1.58; O 1.07 0.01 2.56; In 2.19 1.26 1.23; O -2.26 -0.02 1.75; O 2.12 1.88 -0.95; O 0.63 2.80 1.13; O -3.21 1.17 -0.64; O -0.44 0.21 -3.45", "imaginary_wavenumber_cm⁻¹": 77}, "end": {"metals_about_the_emptied_site": "In3"}, "end_over_the_start_eV": {"r²SCAN": -0.02, "HSE06": 0.18, "DD-PBE0": 0.19, "HISS": 0.44}, "barrier_eV": {"r²SCAN": 0.47, "HSE06": 0.73, "DD-PBE0": 0.74, "HISS": 0.98, "HSE06, relaxed": 0.71}, "barrier's_range_across_methods": {"eV": 0.51, "percent_of_their_mean": 71}, "zero-point_change_eV": -0.08, "other_saddles_that_slow_it": [{"over_r²SCAN's_highest_eV": {"r²SCAN": 0.0, "HSE06": 0.07, "DD-PBE0": 0.07, "HISS": 0.21}, "imaginary_wavenumber_cm⁻¹": 128, "zero-point_change_eV": -0.1, "prefactor_THz": {"100 °C": 230.0, "250 °C": 150.0, "400 °C": 130.0}}], "rates": {"100 °C": {"prefactor_THz": 180.0, "log10_of_the_rate_per_second": {"r²SCAN": 7.7, "HSE06": 3.4, "DD-PBE0": 3.3, "HISS": -1.7, "HSE06, relaxed": 3.8}, "range_in_decades": 9.4}, "250 °C": {"prefactor_THz": 130.0, "log10_of_the_rate_per_second": {"r²SCAN": 9.3, "HSE06": 6.3, "DD-PBE0": 6.3, "HISS": 2.7, "HSE06, relaxed": 6.6}, "range_in_decades": 6.6}, "400 °C": {"prefactor_THz": 120.0, "log10_of_the_rate_per_second": {"r²SCAN": 10.3, "HSE06": 7.9, "DD-PBE0": 7.9, "HISS": 5.2, "HSE06, relaxed": 8.1}, "range_in_decades": 5.1}}, "notes": ["At the end, relaxing in HSE06 led to another structure, with a move of 0.9 Å, so that has no value.", "Its rates count the other saddle given too, while the barrier and the prefactor beside them are those of r²SCAN's highest alone. A height over it is from single points at both saddles, as the search left them, with spin tested only at a narrow gap. Relaxed HSE06 takes HSE06's."]}, {"hop": "the vacancy moves", "saddles_on_the_way": 2, "film's_change": {"furthest_move": "O by 2.79 Å", "move_over_0.5_Å": "4 O and 1 In", "bonds_broken": "5 In–O", "bonds_made": "6 In–O"}, "saddle": {"its_unstable_mode_moves_most": "O", "moving_O's_metals": "In at 2.13 Å (5 O), In at 2.24 Å (5 O), In at 2.57 Å (5 O)", "atoms_within_3.5_Å_of_the_moving_O_xyz": "O 0.00 0.00 0.00; In -1.35 -0.98 -1.32; In 1.69 0.54 1.37; In -2.07 1.30 0.77; In 2.03 -1.07 -1.42; O -1.69 0.91 -2.22; O 0.35 -2.25 -1.90; O -0.57 2.01 2.16; O 1.82 2.38 0.49; O 1.05 -0.78 2.79; O -2.36 -0.33 2.25; O 2.12 -2.56 0.29", "imaginary_wavenumber_cm⁻¹": 159}, "end": {"metals_about_the_emptied_site": "In2Si"}, "end_over_the_start_eV": {"r²SCAN": -0.74, "HSE06": -0.53, "DD-PBE0": -0.53, "HISS": -0.36, "HSE06, relaxed": -0.53}, "barrier_eV": {"r²SCAN": 0.67, "HSE06": 1.25, "DD-PBE0": 1.25, "HISS": 1.78, "HSE06, relaxed": 1.21}, "barrier's_range_across_methods": {"eV": 1.11, "percent_of_their_mean": 90}, "zero-point_change_eV": -0.18, "rates": {"100 °C": {"prefactor_THz": 18000.0, "log10_of_the_rate_per_second": {"r²SCAN": 7.2, "HSE06": -0.6, "DD-PBE0": -0.6, "HISS": -7.7, "HSE06, relaxed": -0.1}, "range_in_decades": 15.0}, "250 °C": {"prefactor_THz": 9000.0, "log10_of_the_rate_per_second": {"r²SCAN": 9.5, "HSE06": 3.9, "DD-PBE0": 3.9, "HISS": -1.1, "HSE06, relaxed": 4.3}, "range_in_decades": 10.7}, "400 °C": {"prefactor_THz": 6600.0, "log10_of_the_rate_per_second": {"r²SCAN": 10.8, "HSE06": 6.5, "DD-PBE0": 6.5, "HISS": 2.5, "HSE06, relaxed": 6.8}, "range_in_decades": 8.3}}, "notes": ["Its prefactor is unusually large, as the modes are much softer at the saddle. The harmonic rate may be too high, or another of its saddles may limit it."]}, {"hop": "the vacancy moves", "saddles_on_the_way": 3, "film's_change": {"furthest_move": "O by 3.09 Å", "move_over_0.5_Å": "6 O and 4 In", "bonds_broken": "6 In–O", "bonds_made": "7 In–O and 1 Si–O"}, "saddle": {"its_unstable_mode_moves_most": "O", "moving_O's_metals": "In at 2.10 Å (4 O), In at 2.18 Å (6 O), In at 2.28 Å (6 O)", "atoms_within_3.5_Å_of_the_moving_O_xyz": "O 0.00 0.00 0.00; In 1.93 -0.83 0.04; In -1.14 -1.67 -0.82; In -1.25 1.70 -0.88; O -2.59 -0.10 -0.32; In -2.05 0.17 1.83; O -1.47 2.00 1.23; O 0.83 -2.52 -0.88; O 2.61 0.15 -1.60; O 2.12 2.18 0.77; O -0.76 -1.12 -2.88; In 1.27 -0.23 -3.04; O 0.12 3.35 -0.56; In 0.34 2.99 1.65", "imaginary_wavenumber_cm⁻¹": 62}, "end": {"metals_about_the_emptied_site": "In3"}, "end_over_the_start_eV": {"r²SCAN": 0.78, "HSE06": 1.0, "DD-PBE0": 1.01, "HISS": 1.27, "HSE06, relaxed": 0.99}, "barrier_eV": {"r²SCAN": 1.21, "HSE06": 1.4, "DD-PBE0": 1.41, "HISS": 1.68, "HSE06, relaxed": 1.4}, "barrier's_range_across_methods": {"eV": 0.47, "percent_of_their_mean": 33}, "zero-point_change_eV": -0.09, "rates": {"100 °C": {"prefactor_THz": 110.0, "log10_of_the_rate_per_second": {"r²SCAN": -2.3, "HSE06": -4.9, "DD-PBE0": -5.0, "HISS": -8.6, "HSE06, relaxed": -4.9}, "range_in_decades": 6.3}, "250 °C": {"prefactor_THz": 74.0, "log10_of_the_rate_per_second": {"r²SCAN": 2.2, "HSE06": 0.4, "DD-PBE0": 0.3, "HISS": -2.3, "HSE06, relaxed": 0.4}, "range_in_decades": 4.5}, "400 °C": {"prefactor_THz": 62.0, "log10_of_the_rate_per_second": {"r²SCAN": 4.7, "HSE06": 3.3, "DD-PBE0": 3.3, "HISS": 1.2, "HSE06, relaxed": 3.3}, "range_in_decades": 3.5}}}]}, {"charge": "0", "start": {"vacant_O_site_in_the_perfect_film": {"its_metals_(and_how_many_O_each_has)": "In at 2.11 Å (6 O), In at 2.17 Å (5 O), In at 2.33 Å (5 O), In at 2.41 Å (6 O)", "Bader_charge_e": -1.29, "electron's_potential_energy_over_the_mean_at_O_eV": 0.17}, "trapped_electrons": {"of_the_highest_filled_level": "In with 4 O has 18% (and gains 0.54 e), In with 3 O has 16% (and gains 0.50 e)", "closest_of_those_metals": "In–In at 2.71 Å, against 3.23 in the perfect film"}}, "search": "13 relaxations at neighbouring places, 11 NEBs and 14 saddles", "ionising": "It can give electrons to the conduction band. In r²SCAN the lowest such way found has its top 0.37 eV over the start. That is only an upper bound, and has no rate, since the band lies well over its true edge at this k-point.", "hops": "None with a converged saddle and its electrons trapped all the way was found within about 3.5 eV, which doesn't show that there is none.", "notes": ["The search went on past any minimum in which its electrons stayed on the same two metals, or in the same lone pair of a Sn, Sb or Ge, and counted that as its own site."]}], "note_on_the_runs": "A run of rough relaxations has up to four, with the time of all and the steps of the longest.", "run_times": ["rough r²SCAN relaxations of a search, in our DFT code, 7 runs (151 atoms): 47 to 1,535 s each on 4 vCPUs (AMD EPYC, Intel Xeon).", "rough r²SCAN bands, with their saddles and descents, in our DFT code, 32 runs (151 atoms): 242 to 6,859 s each on 4 vCPUs (AMD EPYC, Intel Xeon).", "r²SCAN saddle search and single point, in our DFT code, 4 runs (151 atoms): 230 to 317 s each on 8 vCPUs (AMD EPYC, Intel Xeon).", "single points in HSE06, DD-PBE0, HISS, with the search for lower states, in our DFT code, 6 runs (151 atoms): 574 to 851 s each on 16 vCPUs (AMD EPYC, Intel Xeon).", "HSE06 saddle search and single point, in our DFT code, 3 runs (151 atoms): 634 to 1,538 s each on 16 vCPUs (AMD EPYC).", "r²SCAN relaxation and single point, in our DFT code, 3 runs (151 atoms): 147 to 253 s each on 8 vCPUs (AMD EPYC).", "HSE06 relaxation and single point, in our DFT code, 3 runs (151 atoms): 336 to 579 s each on 16 vCPUs (AMD EPYC, Intel Xeon).", "the whole cell's rough r²SCAN force constants, by finite differences, in our DFT code, 6 runs (151 atoms): 133 to 189 s each on one H100.", "single points in r²SCAN, HSE06, DD-PBE0, HISS, with the search for lower states, in our DFT code, 4 runs (151 atoms): 40 to 45 s each on one H100."]}